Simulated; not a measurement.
{"property": "how strain changes a point defect's energies", "host": "silicon", "formula": "Si", "defect": "Zn on a site of Si paired with an interstitial H", "symbol": "Zn_Si–H_i", "method": "Plane-wave PAW DFT, in a supercell of 256 sites with one k-point away from Γ, Gaussian smearing of 0.01 eV and no symmetry, at 0 K and without vibrations, dispersion or spin–orbit coupling. Each charge starts from its own lowest site, structure and spin, which a search of many sites, rebonded shapes and random moves had found in r²SCAN and HSE06, without strain and with an older build. HSE06 relaxed the atoms to 0.005 eV/Å without strain, and to 0.01 at each strain of the series. DD-r²SCAN and r²SCAN each moved the atoms again, without strain. Each method has its own lattice and elastic constants, and its cutoff's middle is 510 eV in HSE06, 570 eV in DD-r²SCAN and 570 eV in r²SCAN. DD-r²SCAN is a dielectric-dependent global hybrid on r²SCAN, whose 8.5% of exact exchange is the inverse of r²SCAN's optical permittivity. G₀W₀ gives only the slope of the host's gap, on r²SCAN's orbitals and lattice and among 6×6×6 k-points, and warned that its gap or screening isn't converged. Each relaxed cell was searched for lower electronic states, with an open shell's net spin held. A strained one starts from the unstrained structure and magnetic order, so another form may come lower under strain. Dipoles come from the stress less the perfect supercell's, averaged over the defect's own symmetry. Charged formation energies have Kumagai and Oba's correction, with r²SCAN's static permittivity and its slope in the strain. Their dipoles take the band edge's own slope, in place of the program's estimated offset.", "known_error": "Against measurements, and as a share of their mean size, HSE06 missed the volumes of 12 dopants in Si, Ge, GaAs and diamond by 20% on average, the pressure shifts of 16 levels in Si, Ge, GaAs and InP by 19%, and the traceless dipoles of 6 defects in Si and diamond by 26%, with every clear sign right. Most of those levels' shifts are largely the band's own. No other host was checked, and so no oxide or nitride.", "definitions": "Strain and stress are positive in tension. The conventional cell's a lies along x and its b in the plane of x and y, and tensors are listed as xx, yy, zz, yz, xz and xy. The elastic dipole is minus the formation energy's slope in the strain, with the atoms' chemical potentials fixed. The relaxation volume is that energy's slope in the pressure, where 1 Å³ is 6.24 meV/GPa. It's the crystal's change of volume at a fixed number of sites. An atom's listed neighbours are only its nearest, and may leave out bonds that are over about a tenth longer. A charged defect's values depend on where its electrons go, and have the Fermi level tied to the valence band's top unless they name the conduction band. Where a strain splits either edge, dipoles and slopes take its mean, while the series takes the highest valence state and the lowest conduction one. Under biaxial strain the crystal is a film on the named plane with a free face, and under uniaxial stress a bar along the named direction with free sides, both by linear elasticity. Slopes are for the printed orientation under each equivalent plane or direction. The series takes at each sign the one that lowers the energy most, as if the defect could turn. Each charge is oriented and turned by itself, so the difference of two charges' printed slopes needn't be a level's.", "notes": ["In HSE06 an atom of the charge 0 moved 0.7 Å from the structure that the search had found.", "At a biaxial strain of -2% in HSE06, the charge 0 may have changed its form, as an atom moved 0.89 Å.", "At a biaxial strain of +1% in HSE06, the charge 0 may have changed its form, as an atom moved 0.70 Å.", "At a biaxial strain of +2% in HSE06, the charge 0 may have changed its form, as an atom moved 0.83 Å.", "At a biaxial strain of +1% in HSE06, the charge -1 may have changed its form, as an atom moved 0.37 Å.", "At a biaxial strain of +2% in HSE06, the charge -1 may have changed its form, as an atom moved 0.43 Å."], "host_crystal": {"space_group": "Fd-3m", "a_b_c_Å": {"HSE06": [5.439, 5.439, 5.439], "DD-r²SCAN": [5.438, 5.438, 5.438], "r²SCAN": [5.444, 5.444, 5.444]}, "volume_per_atom_Å3": {"HSE06": 20.11, "DD-r²SCAN": 20.1, "r²SCAN": 20.17}, "bulk_modulus_GPa": {"HSE06": 98, "DD-r²SCAN": 99, "r²SCAN": 97}, "elastic_constants_in_HSE06_GPa": {"C11": 169, "C12": 63, "C44": 81}, "band_gap_eV": {"HSE06": 1.14, "DD-r²SCAN": 1.13, "r²SCAN": 0.77}, "gap_under_pressure_meV_per_GPa": {"HSE06": -17.8, "DD-r²SCAN": -17.0, "r²SCAN": -17.7, "G₀W₀": -15.4}, "dipole_to_add_per_unit_charge_for_the_conduction_band_in_HSE06_eV": [-1.7, -1.7, -1.7, 0.0, 0.0, 0.0]}, "states": [{"charge": 0, "net_spin_μB": 1, "structure_in_HSE06": {"point_group_within_0.04_Å": "m", "in_words": "One Zn has 1 H at 1.74 Å, 2 Si at 2.32 Å and 1 Si at 2.49 Å, and lies 0.45 Å from a site of Si, which in the perfect crystal has 4 neighbours at a mean 2.35 Å. One H lies between the sites, with 1 Si at 1.50 Å and 1 Zn at 1.74 Å. The host's other largest moves are Si by 0.30 Å. The largest moments, in μB, are 0.25 on Si and 0.13 on Zn.", "nearest_atoms_Å": ["Zn 0.71 0.36 0.36", "H -0.71 -0.36 -0.36", "Si -1.22 -1.35 -1.35", "Si 1.76 1.63 -1.27", "Si 1.76 -1.27 1.63", "Si -1.04 1.61 1.61"]}, "Bader_charges_and_volumes_in_HSE06": "Zn +0.24 e and 17.4 Å³; H -0.67 e and 8.3 Å³", "elastic_dipole_eV": {"HSE06": [6.4, 6.5, 6.5, -2.7, 3.0, 3.0], "DD-r²SCAN": [5.8, 6.3, 6.3, -2.4, 3.2, 3.2], "r²SCAN": [5.4, 6.2, 6.2, -2.1, 3.2, 3.2]}, "relaxation_volume_Å3": {"HSE06": 10.6, "DD-r²SCAN": 10.0, "r²SCAN": 9.9}, "slopes_of_the_formation_energy": {"meV_per_%_of_biaxial_strain": {"(0 0 1), (0 1 0)": {"HSE06": -81, "DD-r²SCAN": -75, "r²SCAN": -71}, "(1 0 0)": {"HSE06": -83, "DD-r²SCAN": -83, "r²SCAN": -84}}, "meV_per_%_of_strain_under_uniaxial_stress": {"[1 1 0], [1 0 1]": {"HSE06": -70, "DD-r²SCAN": -69, "r²SCAN": -67}, "[1 -1 0], [1 0 -1]": {"HSE06": -6, "DD-r²SCAN": -2, "r²SCAN": 1}, "[0 1 1]": {"HSE06": -10, "DD-r²SCAN": -13, "r²SCAN": -17}, "[0 1 -1]": {"HSE06": -67, "DD-r²SCAN": -65, "r²SCAN": -62}}}}, {"charge": -1, "net_spin_μB": 0, "structure_in_HSE06": {"point_group_within_0.04_Å": "m", "in_words": "One H lies between the sites, with 1 Si at 1.49 Å and 1 Zn at 1.73 Å. One Zn has 1 H at 1.73 Å and 3 Si at 2.32 to 2.35 Å, and lies 0.45 Å from a site of Si, which in the perfect crystal has 4 neighbours at a mean 2.35 Å.", "nearest_atoms_Å": ["Zn -0.37 0.69 0.38", "H 0.37 -0.69 -0.38", "Si 1.37 -1.17 -1.37", "Si 1.29 1.80 1.55", "Si -1.54 1.80 -1.28", "Si -1.54 -0.98 1.54"]}, "Bader_charges_and_volumes_in_HSE06": "H -0.67 e and 8.1 Å³; Zn +0.23 e and 16.8 Å³", "elastic_dipole_eV": {"HSE06": [5.7, 6.7, 5.7, 0.6, 0.7, -0.6], "DD-r²SCAN": [5.4, 6.3, 5.4, 0.7, 0.4, -0.7], "r²SCAN": [5.2, 6.1, 5.2, 0.7, 0.4, -0.7]}, "relaxation_volume_Å3": {"HSE06": 9.9, "DD-r²SCAN": 9.2, "r²SCAN": 9.1}, "relaxation_volume_with_the_Fermi_level_at_the_conduction_band_Å3": {"HSE06": 12.7, "DD-r²SCAN": 12.0, "r²SCAN": 11.9}, "slopes_of_the_formation_energy": {"meV_per_%_of_biaxial_strain": {"(0 0 1), (1 0 0)": {"HSE06": -82, "DD-r²SCAN": -78, "r²SCAN": -75}, "(0 1 0)": {"HSE06": -64, "DD-r²SCAN": -62, "r²SCAN": -59}}, "meV_per_%_of_strain_under_uniaxial_stress": {"[1 1 0], [0 1 -1]": {"HSE06": -32, "DD-r²SCAN": -29, "r²SCAN": -28}, "[1 -1 0], [0 1 1]": {"HSE06": -45, "DD-r²SCAN": -44, "r²SCAN": -42}, "[1 0 -1]": {"HSE06": -23, "DD-r²SCAN": -24, "r²SCAN": -24}, "[1 0 1]": {"HSE06": -37, "DD-r²SCAN": -34, "r²SCAN": -32}}}}], "levels": [{"transition": "(0/-1)", "above_the_valence_band_eV": {"HSE06": 0.28, "DD-r²SCAN": 0.26, "r²SCAN": 0.12}, "growth_of_its_distance_from_the_valence_band_meV_per_GPa": {"HSE06": -5, "DD-r²SCAN": -5, "r²SCAN": -5}, "growth_of_its_distance_from_the_conduction_band_meV_per_GPa": {"HSE06": -13, "DD-r²SCAN": -12, "r²SCAN": -13}}], "agreement_of_the_methods": "Each of the defect's volumes and slopes has 3 methods. Of the 16 that aren't close to zero, they agree on every sign, and their range is a median 7% of the largest size. They agree on the order of the charges' volumes.", "series_in_HSE06": {"hydrostatic_pressure": {"volume_change_%": [-1.5, 0.0, 1.5], "pressure_GPa": [1.52, 0.0, -1.42], "band_gap_eV": [1.109, 1.136, 1.162], "charge_0": {"change_in_formation_energy_meV": [96, 0, -99], "mean_distance_from_Zn_to_its_1_nearest_H_Å": [1.731, 1.743, 1.755], "mean_distance_from_H_to_its_1_nearest_Si_Å": [1.504, 1.498, 1.495]}, "charge_-1": {"change_in_formation_energy_meV": [88, 0, -93], "mean_distance_from_H_to_its_1_nearest_Si_Å": [1.5, 1.493, 1.486], "mean_distance_from_Zn_to_its_1_nearest_H_Å": [1.72, 1.733, 1.748]}, "(0/-1)_above_the_valence_band_eV": [0.272, 0.28, 0.286]}, "biaxial_strain_on_(0 0 1)_unless_another_is_named": {"strain_%": [-2.0, -1.0, 0.0, 1.0, 2.0], "stress_GPa": [-3.92, -1.9, 0.0, 1.8, 3.49], "volume_change_per_unit_strain": 1.26, "band_gap_eV": [0.89, 1.015, 1.136, 0.965, 0.8], "rise_of_the_valence_top_beyond_its_mean_slope_meV": [97, 46, 0, 86, 169], "what_spin–orbit_coupling_would_add_to_that_rise_meV": [0, 0, 0, -14, -15], "charge_0": {"plane": ["(0 0 1)", "(0 0 1)", null, "(1 0 0)", "(1 0 0)"], "change_in_formation_energy_meV": [77, 62, 0, -104, -241], "mean_distance_from_Zn_to_its_1_nearest_H_Å": [1.72, 1.729, 1.743, 1.754, 1.764], "mean_distance_from_H_to_its_1_nearest_Si_Å": [1.498, 1.496, 1.498, 1.485, 1.494]}, "charge_-1": {"plane": ["(0 1 0)", "(0 1 0)", null, "(0 0 1)", "(0 0 1)"], "change_in_formation_energy_meV": [14, 14, 0, -175, -357], "mean_distance_from_H_to_its_1_nearest_Si_Å": [1.504, 1.499, 1.493, 1.488, 1.491], "mean_distance_from_Zn_to_its_1_nearest_H_Å": [1.721, 1.727, 1.733, 1.749, 1.766]}, "(0/-1)_above_the_valence_band_eV": [0.217, 0.231, 0.28, 0.209, 0.164]}, "uniaxial_stress_along_[1 1 0]_unless_another_is_named": {"strain_%": [-1.0, 0.0, 1.0], "stress_GPa": [-1.76, 0.0, 1.7], "volume_change_per_unit_strain": 0.59, "band_gap_eV": [1.027, 1.136, 1.048], "rise_of_the_valence_top_beyond_its_mean_slope_meV": [74, 0, 40], "what_spin–orbit_coupling_would_add_to_that_rise_meV": [-13, 0, -5], "charge_0": {"direction": ["[1 -1 0]", null, "[1 1 0]"], "change_in_formation_energy_meV": [-10, 0, -73], "mean_distance_from_Zn_to_its_1_nearest_H_Å": [1.741, 1.743, 1.756], "mean_distance_from_H_to_its_1_nearest_Si_Å": [1.495, 1.498, 1.498]}, "charge_-1": {"direction": ["[1 0 -1]", null, "[1 -1 0]"], "change_in_formation_energy_meV": [-56, 0, -90], "mean_distance_from_H_to_its_1_nearest_Si_Å": [1.5, 1.493, 1.49], "mean_distance_from_Zn_to_its_1_nearest_H_Å": [1.728, 1.733, 1.748]}, "(0/-1)_above_the_valence_band_eV": [0.234, 0.28, 0.263]}}, "run_times": ["HSE06 relaxation and search for lower states of the perfect supercell, in the DFT code (256 atoms): 48 s on one H200.", "HSE06 relaxation and search for lower states, in the DFT code (257 atoms): 5,130 s on 16 vCPUs (Intel Xeon).", "HSE06 relaxations and searches for lower states under strain of the perfect supercell, in the DFT code, 7 runs (256 atoms): 78 to 147 s each on one H200.", "HSE06 relaxations and searches for lower states under strain, in the DFT code, in which at least one calculation stopped for want of memory (257 atoms): 6,150 s on 16 vCPUs (AMD EPYC).", "HSE06 relaxations and searches for lower states under strain, in the DFT code (257 atoms): 27,067 s on 32 vCPUs (Intel Xeon).", "HSE06 relaxation and search for lower states, in the DFT code, in which at least one calculation stopped for want of memory (257 atoms): 1,380 s on 16 vCPUs (AMD EPYC).", "HSE06 relaxation and search for lower states, in the DFT code (257 atoms): 1,539 s on 32 vCPUs (Intel Xeon).", "HSE06 relaxations and searches for lower states under strain, in the DFT code (257 atoms): 426 s on one H100.", "DD-r²SCAN relaxation and search for lower states of the perfect supercell, in the DFT code (256 atoms): 62 s on one H200.", "DD-r²SCAN relaxation and search for lower states, in the DFT code, 2 runs (257 atoms): 81 to 97 s each on one H100.", "r²SCAN relaxation and search for lower states of the perfect supercell, in the DFT code (256 atoms): 229 s on 16 vCPUs (AMD EPYC).", "r²SCAN relaxation and search for lower states, in the DFT code, 2 runs (257 atoms): 817 to 819 s each on 16 vCPUs (AMD EPYC 9755, Intel Xeon)."]}